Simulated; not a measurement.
{"series": "OH replaced by X (2.9 per nm², or 1/4 for each (1×1) cell of the unreconstructed face), on GaN(0001), with OH on three in four of the top Ga atoms and H₂O on the rest", "what_changes": "the halogen X", "about": "These values are gathered from the members' own records, and the series may have further members that aren't given here. A pair of members is compared in the methods that have both. The methods disagree on it if two put it in opposite orders, each by more than any stated margin, and it's otherwise too close to tell if one is within that margin. Signs are counted likewise. A percentage is null where the mean size is within the margin. Agreement between methods doesn't show that they're right.", "quantities": [{"quantity": "the mean energy of OH(surface) + HX(g) → X(surface) + H₂O(g), in eV", "methods_and_checks": ["r²SCAN+rVV10, on the lowest structures that a search on learned potentials and DFT's relaxations found. A mean or a change counts from the starting surface. RPBE, rev-vdW-DF2 and HSE06 are single points on the r²SCAN+rVV10 structures and lattice, and of those only rev-vdW-DF2 has dispersion. The cell keeps the untreated lattice, so a modified layer can be strained. Energies have no zero-point, thermal or spin–orbit terms, and none is a barrier. These values haven't been checked against measurements. "], "members": [{"member": "F", "note": "The added atoms lie on the surface, and break none of its back bonds. Its own record lists a doubt.", "r²SCAN+rVV10": -0.32, "RPBE": -0.42, "rev-vdW-DF2": -0.29, "HSE06": -0.37}, {"member": "Cl", "note": "The added atoms lie on the surface, and break none of its back bonds. Its own record lists a doubt.", "r²SCAN+rVV10": -0.57, "RPBE": -0.4, "rev-vdW-DF2": -0.53, "HSE06": -0.53}, {"member": "Br", "note": "Back bonds broken in the cell, besides those of the atoms that were exchanged: 3. Added atoms that lie beneath a neighbour: 0. Atoms other than H, N, O, S and halogens that lie over 1.2 Å from the starting places that they best match: 1 Ga (up to 5.7 Å; 1 lifted by over 1.5 Å, and at most 2.7). New bonds to the starting surface's terminal groups aren't counted, though those can take part. The starting surface had 2 H₂O more. Its own record lists a doubt.", "RPBE": -0.65, "rev-vdW-DF2": -0.62, "HSE06": -0.72}]}, {"quantity": "the rise of the vacuum level over the slab's inside, in eV", "methods_and_checks": [{"for": ["F", "Cl"], "about": "r²SCAN+rVV10, on the lowest structures that a search on learned potentials and DFT's relaxations found. A mean or a change counts from the starting surface. RPBE, rev-vdW-DF2 and HSE06 are single points on the r²SCAN+rVV10 structures and lattice, and of those only rev-vdW-DF2 has dispersion. The cell keeps the untreated lattice, so a modified layer can be strained. Energies have no zero-point, thermal or spin–orbit terms, and none is a barrier. These values haven't been checked against measurements. "}, {"for": ["Br"], "about": "r²SCAN+rVV10, on the lowest structures that a search on learned potentials and DFT's relaxations found. A mean or a change counts from the starting surface. RPBE, rev-vdW-DF2 and HSE06 are single points on the r²SCAN+rVV10 structures and lattice, and of those only rev-vdW-DF2 has dispersion. The cell keeps the untreated lattice, so a modified layer can be strained. Energies have no zero-point, thermal or spin–orbit terms, and none is a barrier. These values haven't been checked against measurements. A rebuilt layer's shift of levels depends on the structure that its search ended in, which all the methods share. In 76 such layers a second search moved it by a mean 22% (0.24 eV) in r²SCAN+rVV10, and by up to 2 eV, with a change of sign. It moved 78 plain overlayers' shifts by a mean 4%, and seven of those by 0.05 to 0.5 eV."}], "members": [{"member": "F", "note": "Its own record lists a doubt.", "r²SCAN+rVV10": 0.43, "RPBE": 0.42, "rev-vdW-DF2": 0.42, "HSE06": 0.45}, {"member": "Cl", "note": "Its own record lists a doubt.", "r²SCAN+rVV10": 0.42, "RPBE": 0.41, "rev-vdW-DF2": 0.39, "HSE06": 0.41}, {"member": "Br", "note": "Its own record lists a doubt.", "rev-vdW-DF2": 0.4, "HSE06": 0.42}]}, {"quantity": "the energy to take off GaX₃(g), in eV", "methods_and_checks": ["r²SCAN+rVV10. Each value is one local removal from the lowest structure that a search found, with ligands from within 5 Å. What stays behind was only relaxed, so a value is an upper bound, and can jump by several eV between members with the atom that was within reach and how well its hole heals. All the methods share those structures, so their agreement doesn't make such a jump a trend in etching. None has been checked against a measurement. RPBE, rev-vdW-DF2 and HSE06 are single points on the r²SCAN+rVV10 structures and lattice, and of those only rev-vdW-DF2 has dispersion. The cell keeps the untreated lattice, so a modified layer can be strained. Energies have no zero-point, thermal or spin–orbit terms, and none is a barrier."], "members": [{"member": "F", "note": "Bonds cut: 3 Ga–N, 1 Ga–O and 3 Ga–F. It had none of its 3 ligands, and took 3 from other atoms. With the rest in its lowest known form it would be 6.28 eV in r²SCAN+rVV10. Its own record lists a doubt.", "r²SCAN+rVV10": 7.6, "RPBE": 5.57, "rev-vdW-DF2": 6.92, "HSE06": 6.71}, {"member": "Cl", "note": "Bonds cut: 3 Ga–N and 2 Ga–Cl. It had 1 of its 3 ligands, and took 2 from other atoms. Its own record lists a doubt.", "r²SCAN+rVV10": 7.24, "RPBE": 4.43, "rev-vdW-DF2": 6.54, "HSE06": 5.97}], "agreement": {"margin": 0.03, "all methods": {"on_each_member's_sign": {"agree": 2, "disagree": 0}, "on_each_pair's_order": {"agree": 1, "disagree": 0}}, "RPBE against r²SCAN+rVV10": {"on_each_member's_sign": {"agree": 2, "disagree": 0}, "on_each_pair's_order": {"agree": 1, "disagree": 0}, "mean_difference": -2.42, "mean_absolute_difference_as_percent_of_the_mean_size": 32.6, "mean_absolute_difference_in_changes_between_members_as_percent_of_their_mean_size": 216.7}, "rev-vdW-DF2 against r²SCAN+rVV10": {"on_each_member's_sign": {"agree": 2, "disagree": 0}, "on_each_pair's_order": {"agree": 1, "disagree": 0}, "mean_difference": -0.69, "mean_absolute_difference_as_percent_of_the_mean_size": 9.3, "mean_absolute_difference_in_changes_between_members_as_percent_of_their_mean_size": 5.6}, "HSE06 against r²SCAN+rVV10": {"on_each_member's_sign": {"agree": 2, "disagree": 0}, "on_each_pair's_order": {"agree": 1, "disagree": 0}, "mean_difference": -1.08, "mean_absolute_difference_as_percent_of_the_mean_size": 14.6, "mean_absolute_difference_in_changes_between_members_as_percent_of_their_mean_size": 105.6}}}]}